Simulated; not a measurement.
{"material": "Fm-3m PbS(100) on Amm2 La₄O₄Se₃(100)", "family": "junctions of semiconductors and insulators", "design": {"substrate": "La4O4Se3", "film": "PbS", "fit": 1}, "method": "One abrupt interface between two stoichiometric slabs in vacuum, at 0 K, with the film strained to the substrate. Indices are on the axes of each space group's standard setting. Each crystal was relaxed beforehand in r²SCAN+rVV10 in VASP. The learned potential PET-MAD ranked its faces and endings, and with D3 chose the arrangement, and but for magnetic metals and some other magnets set the film's thinning and inner displacements and each slab's far face, which DFT holds as they are. r²SCAN+rVV10 in our DFT code (PAW, 480 eV, dipole correction) relaxed up to 6 Å on each side of the interface, and the same atoms of each slab alone, for up to three pairs of endings. The values are those of the pair with the highest work of separation less the cost of its two cuts, which is the potential's less what the bare slabs gain in DFT. Band edges are those of the unstrained bulk crystals in HSE06, plus any spin–orbit shift, lined up by the atoms' potentials in each slab's middle, and followed to the interface along any field there. The spin–orbit shifts of PbS are HSE06's own, on that build. They're how far the whole zone's edges move, against the mean potential, when the coupling is turned on. The spin–orbit shifts of La₄O₄Se₃ are from r²SCAN in VASP.", "check_against_measurements": {"summary": "The valence offsets were compared with published measurements on 103 pairs, whatever face was measured, and the conduction offsets on 40, many of them derived from measured gaps. They were 0.91 and 0.93 eV off (root mean square). Half of the valence offsets were within 0.38 eV, but 19 missed by over 1 eV, and the worst by 3.9 eV. Sorted afterwards, those with a face that is said to be made neutral by a partly filled plane, or with a warning of a field, did no better than predicting no change, and those with a gap of over 6 eV were about 1.2 eV off. The work and the dipole are unchecked. About a fifth of the library was added after this comparison: most of its magnets, ordered alloys and semimetals, every crystal of over 24 atoms, and those with Pr, Nd or a noble gas.", "properties": {"valence offset": {"bar": "missed, with a mean error in a change of 0.92 eV, against a bar of 0.35 and 1.76 for predicting no change", "least_change_taken_as_resolved": "0.95 eV"}, "conduction offset": {"bar": "missed, with a mean error in a change of 0.70 eV, against a bar of 0.35 and 1.42 for predicting no change", "least_change_taken_as_resolved": "0.95 eV"}}}, "known_limit": "Our DFT code often warns that a k-mesh, which is shifted off Γ, lacks the crystal's symmetry. For 107 bulk crystals with that warning, the HSE06 gaps were within 0.1 eV of VASP's. Its effect on the slabs is untested.", "warnings": ["Nothing tests how far the two crystals would react in time, or whether this interface could be grown. Other faces, endings or oxygen contents can give very different values."], "caution": "Some of these results are doubtful; see the notes after them.", "substrate": {"formula": "La4O4Se3", "space_group": "Amm2", "lattice_lengths_A": [8.534, 4.092, 13.157], "face": "(100)", "cells_in_the_ending": 2, "outer_planes_before_relaxing": "LaOSe, La₂O₂ at 2.0 Å", "on_the_relaxed_bare_face": "each element's outermost atom lies at a depth of 0.0 Å for Se, 0.2 Å for O and 0.3 Å for La", "hse06_gap_eV": 2.23, "r2scan_rvv10_gap_without_spin_orbit_coupling_eV": 1.81, "spin_orbit_coupling_included": true, "bare_ionisation_energy_eV": 4.94, "bare_electron_affinity_eV": 2.71}, "film": {"formula": "PbS", "space_group": "Fm-3m", "lattice_lengths_A": [5.944, 5.944, 5.944], "face": "(100)", "cells_in_the_ending": 1, "outer_planes_before_relaxing": "PbS, PbS at 3.0 Å", "on_the_relaxed_bare_face": "each element's outermost atom lies at a depth of 0.0 Å for Pb and 0.0 Å for S", "note": "The lattice lengths are the unstrained crystal's, and the bare levels the strained film's.", "hse06_gap_eV": 0.3, "r2scan_rvv10_gap_without_spin_orbit_coupling_eV": 0.59, "spin_orbit_coupling_included": true, "bare_ionisation_energy_eV": 4.46, "bare_electron_affinity_eV": 4.16}, "fit": "3 cells of PbS(100) on 2 of La₄O₄Se₃(100), with [011] along [010], in 53.8 Å² and 114 atoms; the film is strained by +4.3% and −2.6% in the plane and −0.1% along its normal", "values": {"valence_offset_eV": 1.17, "conduction_offset_eV": -0.76, "work_of_separation_J_per_m2": 0.56, "shortest_distance_across_A": 2.87, "interface_dipole_eV": 0.69, "alignment": "straddling (type I), with the lower conduction edge in PbS and the higher valence edge in PbS"}, "standard_errors": {}, "definitions": {"valence_offset_eV": "The film's valence edge less the substrate's.", "conduction_offset_eV": "The film's conduction edge less the substrate's.", "work_of_separation_J_per_m2": "The energy to part the interface into two relaxed slabs, with the film still strained.", "shortest_distance_across_A": "The shortest distance between an atom of the substrate and one of the film.", "interface_dipole_eV": "How far joining raises the film's levels against the substrate's, from where a common vacuum level puts them."}, "search": ["the learned potential PET-MAD, with D3's dispersion, relaxed 32 placings, and has a work of separation of 0.57 J/m² for this one", "La₄O₄Se₃(100) is made neutral by a partly filled outer plane, and ends, before relaxing and in 2 cells of its face, in LaOSe, La₂O₂ at 2.0 Å", "PbS ends, before relaxing and in one cell of its face, in PbS, PbS at 3.0 Å"], "other_endings": [], "bonding": "shortest distance across 2.87 Å (Pb–O, the film's atom first); contacts within 1.17 times their covalent radii and 0.7 Å of both atoms' shortest: Pb–Se 1.9 per nm² at 2.88 Å, S–La 1.9 per nm² at 2.89 Å", "structure": {"cell_A": [[4.092, 0.0, 0.0], [0.0, 13.157, 0.0], [0.0, 0.0, 64.0]], "symbols": "La Se O La La O O Se Se La O La O Se Se O O La La La O Se La O Se La La O O Se Se La O La O Se Se O O La La La O Se La O Se La La O O Se Se La O La O Se Se O O La La O La Se Pb S Pb S Pb S Pb S Pb S Pb S Pb S Pb S Pb S Pb S Pb S Pb S Pb S Pb S Pb S Pb S Pb S Pb S Pb S Pb S Pb S Pb S Pb S Pb S", "substrate_atoms": 66, "positions_from_the_learned_potential_A": [[2.04, 6.56, 7.85], [0.0, 4.23, 7.56], [4.09, 7.72, 7.8], [2.04, 2.47, 9.46], [4.09, 9.02, 9.72], [0.0, 1.4, 9.66], [2.05, 7.85, 9.78], [4.09, 4.76, 10.37], [2.05, 11.38, 10.47], [4.09, 0.33, 11.68], [2.05, 1.6, 11.75], [2.05, 6.71, 11.87], [4.09, 8.06, 11.84], [4.09, 4.71, 13.0], [2.05, 11.29, 13.0], [4.09, 1.18, 13.94], [2.05, 7.76, 13.94], [2.05, 2.44, 14.0], [0.0, 9.02, 14.0], [2.05, 6.58, 16.02], [2.05, 1.14, 16.02], [-0.0, 4.08, 16.02], [-0.0, 13.16, 16.02], [-0.0, 7.72, 16.02], [2.05, 10.66, 16.02], [2.05, 2.44, 18.04], [0.0, 9.02, 18.04], [4.09, 1.18, 18.1], [2.05, 7.76, 18.1], [4.09, 4.71, 19.05], [2.05, 11.29, 19.05], [-0.0, 0.24, 20.29], [2.05, 1.53, 20.29], [2.05, 6.82, 20.29], [4.09, 8.11, 20.29], [4.09, 4.71, 21.53], [2.05, 11.29, 21.53], [4.09, 1.18, 22.48], [2.05, 7.76, 22.48], [2.05, 2.44, 22.54], [0.0, 9.02, 22.54], [2.05, 6.58, 24.56], [2.05, 1.14, 24.56], [-0.0, 4.08, 24.56], [-0.0, 13.16, 24.56], [-0.0, 7.72, 24.56], [2.05, 10.66, 24.56], [2.05, 2.44, 26.58], [0.0, 9.02, 26.58], [4.09, 1.18, 26.64], [2.05, 7.76, 26.64], [4.09, 4.63, 27.59], [2.04, 11.29, 27.52], [4.09, 0.17, 28.74], [2.04, 1.49, 28.77], [2.05, 6.85, 28.86], [0.0, 8.13, 28.81], [0.0, 4.78, 30.13], [2.04, 11.29, 30.03], [0.0, 1.27, 30.85], [2.05, 7.92, 30.89], [2.05, 2.44, 30.91], [0.0, 8.98, 31.08], [2.05, 1.17, 32.89], [4.09, 13.1, 32.82], [2.05, 10.73, 32.88], [4.09, 8.5, 56.44], [2.04, 10.68, 56.4], [2.05, 10.69, 53.64], [0.0, 8.5, 53.68], [4.09, 8.5, 50.53], [2.04, 10.69, 50.53], [2.04, 10.69, 47.56], [4.09, 8.5, 47.56], [4.09, 8.5, 44.59], [2.04, 10.69, 44.59], [2.04, 10.69, 41.62], [4.09, 8.5, 41.62], [0.0, 8.52, 38.56], [2.05, 10.7, 38.73], [2.05, 10.53, 35.72], [0.0, 8.51, 35.72], [4.09, 4.12, 56.44], [2.04, 6.3, 56.4], [2.05, 6.31, 53.64], [0.0, 4.11, 53.68], [4.09, 4.11, 50.53], [2.04, 6.31, 50.53], [2.04, 6.31, 47.56], [4.09, 4.11, 47.56], [4.09, 4.11, 44.59], [2.04, 6.31, 44.59], [2.04, 6.31, 41.62], [4.09, 4.11, 41.62], [4.09, 4.08, 38.53], [2.05, 6.31, 38.48], [2.05, 6.24, 35.72], [0.0, 4.16, 35.71], [4.09, 12.89, 56.44], [2.04, 1.91, 56.4], [2.05, 1.92, 53.64], [0.0, 12.88, 53.68], [4.09, 12.89, 50.53], [2.04, 1.92, 50.53], [2.04, 1.92, 47.56], [4.09, 12.89, 47.56], [4.09, 12.89, 44.59], [2.04, 1.92, 44.59], [2.04, 1.92, 41.62], [4.09, 12.89, 41.62], [4.09, 12.88, 38.63], [2.05, 1.92, 38.55], [2.05, 1.94, 35.63], [0.0, 12.99, 35.72]], "relaxed_positions_A": [[2.04, 6.56, 7.85], [0.0, 4.23, 7.56], [4.09, 7.72, 7.8], [2.04, 2.47, 9.46], [4.09, 9.02, 9.72], [0.0, 1.4, 9.66], [2.05, 7.85, 9.78], [4.09, 4.76, 10.37], [2.05, 11.38, 10.47], [4.09, 0.33, 11.68], [2.05, 1.6, 11.75], [2.05, 6.71, 11.87], [4.09, 8.06, 11.84], [4.09, 4.71, 13.0], [2.05, 11.29, 13.0], [4.09, 1.18, 13.94], [2.05, 7.76, 13.94], [2.05, 2.44, 14.0], [0.0, 9.02, 14.0], [2.05, 6.58, 16.02], [2.05, 1.14, 16.02], [0.0, 4.08, 16.02], [0.0, 13.16, 16.02], [0.0, 7.72, 16.02], [2.05, 10.66, 16.02], [2.05, 2.44, 18.04], [0.0, 9.02, 18.04], [4.09, 1.18, 18.1], [2.05, 7.76, 18.1], [4.09, 4.71, 19.05], [2.05, 11.29, 19.05], [0.0, 0.24, 20.29], [2.05, 1.53, 20.29], [2.05, 6.82, 20.29], [4.09, 8.11, 20.29], [4.09, 4.71, 21.53], [2.05, 11.29, 21.53], [4.09, 1.18, 22.48], [2.05, 7.76, 22.48], [2.05, 2.44, 22.54], [0.0, 9.02, 22.54], [2.05, 6.58, 24.56], [2.05, 1.14, 24.56], [0.0, 4.08, 24.56], [0.0, 13.16, 24.56], [0.0, 7.72, 24.56], [2.05, 10.66, 24.56], [2.05, 2.44, 26.58], [0.0, 9.02, 26.58], [4.09, 1.18, 26.64], [2.05, 7.76, 26.64], [4.09, 4.63, 27.75], [2.05, 11.31, 27.53], [4.09, 0.19, 28.76], [2.05, 1.51, 28.78], [2.05, 6.89, 28.9], [0.0, 8.16, 28.83], [-0.0, 4.83, 30.22], [2.05, 11.31, 30.07], [0.0, 1.29, 30.87], [2.05, 7.94, 30.93], [2.05, 2.44, 30.94], [0.0, 9.0, 31.11], [2.05, 1.18, 32.91], [4.09, 13.11, 32.86], [2.05, 10.75, 32.9], [4.09, 8.49, 56.44], [2.04, 10.67, 56.41], [2.05, 10.68, 53.64], [0.0, 8.48, 53.68], [4.09, 8.49, 50.54], [2.05, 10.68, 50.54], [2.05, 10.68, 47.57], [4.09, 8.49, 47.57], [4.09, 8.49, 44.6], [2.05, 10.68, 44.6], [2.05, 10.68, 41.63], [4.09, 8.49, 41.63], [0.0, 8.48, 38.61], [2.05, 10.69, 38.73], [2.05, 10.48, 35.77], [0.0, 8.5, 35.76], [4.09, 4.1, 56.44], [2.04, 6.29, 56.41], [2.05, 6.29, 53.64], [0.0, 4.1, 53.68], [4.09, 4.1, 50.54], [2.05, 6.29, 50.54], [2.05, 6.29, 47.57], [4.09, 4.1, 47.57], [4.09, 4.1, 44.6], [2.05, 6.29, 44.6], [2.05, 6.29, 41.63], [4.09, 4.1, 41.63], [4.09, 4.04, 38.57], [2.05, 6.29, 38.51], [2.05, 6.21, 35.75], [0.0, 4.17, 35.7], [4.09, 12.88, 56.44], [2.04, 1.9, 56.41], [2.05, 1.91, 53.64], [0.0, 12.87, 53.68], [4.09, 12.87, 50.54], [2.05, 1.91, 50.54], [2.05, 1.91, 47.57], [4.09, 12.87, 47.57], [4.09, 12.87, 44.6], [2.05, 1.91, 44.6], [2.05, 1.91, 41.63], [4.09, 12.87, 41.63], [4.09, 12.84, 38.67], [2.05, 1.91, 38.58], [2.05, 1.91, 35.68], [0.0, 13.0, 35.74]], "largest_force_eV_per_A": 0.031}, "notes_on_the_results": {"warnings": ["La₄O₄Se₃'s bare levels, and so the dipole, are those of its partly filled plane, and may be far from a real surface's. So may the line-up, where the crystals hardly bond.", "Spin–orbit coupling may close or invert PbS's gap, so its edges may be out by a few tenths of an eV.", "The comparison with measurements had no search of the whole zone, and took every spin–orbit shift from r²SCAN, so it doesn't test how the edges of PbS are found here."]}, "run_times": ["structure search with the learned potential PET-MAD and D3 (114 atoms): 153 s on 16 vCPUs (AMD EPYC).", "r²SCAN+rVV10 potentials and edges of a bulk crystal in our DFT code, 2 runs (2 to 11 atoms): 5 to 9 s each on 16 vCPUs (AMD EPYC).", "HSE06 band edges of a bulk crystal in our DFT code, 2 runs (2 to 11 atoms): 8 to 18 s each on 16 vCPUs (AMD EPYC).", "r²SCAN+rVV10 relaxation of a slab in our DFT code, 3 runs (48 to 114 atoms): 36 to 741 s each on 16 vCPUs (AMD EPYC, Intel Xeon).", "r²SCAN+rVV10 single point of a slab in our DFT code, 3 runs (48 to 114 atoms): 45 to 242 s each on 16 vCPUs (AMD EPYC, Intel Xeon).", "HSE06 band edges of La₄O₄Se₃, at listed points and over the zone, in our DFT code (11 atoms): 22 s on 16 vCPUs (AMD EPYC).", "HSE06 band edges of PbS, at listed points and over the zone, in our DFT code (2 atoms): 9 s on 16 vCPUs (AMD EPYC).", "HSE06 band edges of PbS over the zone, without and with spin–orbit coupling, each started from r²SCAN, in our DFT code (2 atoms): 54 s on 16 vCPUs (Intel Xeon)."]}